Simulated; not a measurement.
{"formula": "CsLa3CBr6", "space_group": "C2/m", "property": "effective masses", "method": {"name": "r²SCAN+rVV10 without spin–orbit coupling or phonons, as the bare bands' conductivity masses, averaged over each edge's carriers at 300 K", "program": "The DFT code and BoltzTraP2 26.3.1"}, "notes": ["A carrier's mass is the harmonic mean over directions.", "The distance to the next band is the least at one k-point, among the states within 0.1 eV of the edge.", "Values are capped at 50 mₑ. A heavier mass is only rough, and the interpolation's noise can make it far too light.", "Coordinates of k are in the reciprocal axes of the conventional cell."], "caution": "Some of these results are doubtful; see the notes after them.", "structure": {"cell": {"a": 9.012, "b": 17.815, "c": 9.14, "beta": 91.8}, "sites": [["Cs", "4g", 0, 0.1573, 0], ["La", "4h", 0, 0.3275, 0.5], ["La", "4i", 0.2317, 0, 0.5791], ["La", "4i", 0.4147, 0, 0.2314], ["C", "4h", 0, 0.46, 0.5], ["Br", "4i", 0.0869, 0, 0.2777], ["Br", "4i", 0.2842, 0, 0.9057], ["Br", "8j", 0.1117, 0.3338, 0.8193], ["Br", "8j", 0.1829, 0.1668, 0.6075]], "relaxed_in": "r²SCAN+rVV10", "starting_structure": "a guess, made by putting other elements into another crystal's structure, and relaxing or resizing it with learned potentials"}, "values": {"electron_mass_mₑ": 3.1, "electron_masses_by_direction_mₑ": {"normal to the bc plane": 1.5, "along c": 4.2, "along b": 17}, "electron_density_of_states_mass_mₑ": 5.9, "effective_density_of_conduction_states_at_300_K_per_cm3": 3.6e+20, "conduction_bottom_at": "Γ", "distance_to_the_next_conduction_band_eV": 0.0, "hole_mass_mₑ": 0.52, "hole_masses_by_direction_mₑ": {"at 21° from a": 0.29, "at 21° from the normal to the ab plane": 0.43, "along b": "over 50"}, "hole_density_of_states_mass_mₑ": 1.4, "effective_density_of_valence_states_at_300_K_per_cm3": 4e+19, "valence_top_at": "zone-boundary point k = (0.5, 0.5, −0.5)", "distance_to_the_next_valence_band_eV": 1.39}, "ground_state": {"method": "r²SCAN+rVV10", "program": "dft", "energy_above_hull_meV_per_atom": 0, "magnetic_order": "none"}, "notes_on_the_results": {"notes": ["Holes, whose edge lies at the zone-boundary point k = (0.5, 0.5, −0.5): 0.29 mₑ at 21° from a, 0.43 at 21° from the normal to the ab plane and 36000 along b, with a harmonic mean of 0.52. Their density-of-states mass, with all bands and valleys, is 1.35 mₑ. At the edge's own wavevector, the next band lies 1.51 eV lower. Among the states within 0.1 eV of the edge, that vertical distance falls to about 1.39 eV.", "The gap of these bands, 0.50 eV, is well under HSE06's with spin–orbit coupling, 0.87, so a light band's mass is probably too light.", "The interpolation failed our checks on a uniform k-mesh of 90 points, so these masses are from one of 200, with any finer points near the band edges.", "The remaining notes are on the crystal's structure and ground state.", "The crystal's relaxation began in space group P-1 with 22 atoms in the primitive cell, and ended within 0.03 Å of the higher symmetry of space group C2/m.", "In r²SCAN+rVV10, a gap as narrow as this crystal's is often half the real one, or less."], "on_the_method": {"known_error": "We have no test on bands as narrow as its electrons', whose masses depend strongly on the functional, and whose real carriers often hop as small polarons."}}, "run_times": {"this_property": ["r²SCAN+rVV10 single point with band energies, 14 runs (22 atoms, 36 k-points): from 13 s (bands at 1 k-point) to 3.5 min (bands at 774 k-points) on 16 vCPUs, summing to 22 min.", "BoltzTraP2, band interpolation and Boltzmann transport (22 atoms, 5 bands, 743 irreducible k-points): 16 s on 4 vCPUs (AMD EPYC).", "BoltzTraP2, band interpolation and Boltzmann transport (22 atoms, 5 bands, 1,981 irreducible k-points): 54 s on 32 vCPUs (AMD EPYC).", "Together these used 6.4 vCPU-hours."]}}